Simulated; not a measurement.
{"material": "P-4m2 Ga₂AsP(001) [zincblende (100)] on I4₁/a SrWO₄(001)", "family": "junctions of semiconductors and insulators", "design": {"substrate": "SrWO4", "film": "Ga2AsP", "fit": 1}, "method": "One abrupt interface between two stoichiometric slabs in vacuum, at 0 K, with the film strained to the substrate. Indices are on the axes of each space group's standard setting. Each crystal was relaxed beforehand in r²SCAN+rVV10 in VASP. The learned potential PET-MAD ranked its faces and endings, and with D3 chose the arrangement, and but for magnetic metals and some other magnets set the film's thinning and inner displacements and each slab's far face, which DFT holds as they are. r²SCAN+rVV10 in our DFT code (PAW, 480 eV, dipole correction) relaxed up to 6 Å on each side of the interface, and the same atoms of each slab alone, for up to three pairs of endings. The values are those of the pair with the highest work of separation less the cost of its two cuts, which is the potential's less what the bare slabs gain in DFT. Band edges are those of the unstrained bulk crystals in HSE06, plus any spin–orbit shift from r²SCAN in VASP, lined up by the atoms' potentials in each slab's middle, and followed to the interface along any field there.", "check_against_measurements": {"summary": "The valence offsets were compared with published measurements on 103 pairs, whatever face was measured, and the conduction offsets on 40, many of them derived from measured gaps. They were 0.91 and 0.93 eV off (root mean square). Half of the valence offsets were within 0.38 eV, but 19 missed by over 1 eV, and the worst by 3.9 eV. Sorted afterwards, those with a face that is said to be made neutral by a partly filled plane, or with a warning of a field, did no better than predicting no change, and those with a gap of over 6 eV were about 1.2 eV off. The work and the dipole are unchecked. About a fifth of the library was added after this comparison: most of its magnets, ordered alloys and semimetals, every crystal of over 24 atoms, and those with Pr, Nd or a noble gas.", "properties": {"valence offset": {"bar": "missed, with a mean error in a change of 0.92 eV, against a bar of 0.35 and 1.76 for predicting no change", "least_change_taken_as_resolved": "0.95 eV"}, "conduction offset": {"bar": "missed, with a mean error in a change of 0.70 eV, against a bar of 0.35 and 1.42 for predicting no change", "least_change_taken_as_resolved": "0.95 eV"}}}, "warnings": ["Under this face, Ga₂AsP's ordered cell has planes with unlike shares of As and P, where a random alloy's are alike. So its bare levels and the values belong to this ordering and ending, and needn't be the alloy's.", "Ga₂AsP is a small ordered cell, which stands for a crystal whose mixed atoms are usually disordered. Its gap and band edges may differ from a random one's by a few tenths of an eV.", "Nothing tests how far the two crystals would react in time, or whether this interface could be grown. Other faces, endings or oxygen contents can give very different values."], "caution": "Some of these results are doubtful; see the notes after them.", "substrate": {"formula": "SrWO4", "space_group": "I4_1/a", "lattice_lengths_A": [5.406, 5.406, 11.843], "face": "(001)", "cells_in_the_ending": 1, "outer_planes_before_relaxing": "O₂, SrW at 1.0 Å, O₂ at 2.0 Å, O₂ at 3.0 Å", "on_the_relaxed_bare_face": "each element's outermost atom lies at a depth of 0.0 Å for O, 0.9 Å for Sr and 1.0 Å for W", "hse06_gap_eV": 5.95, "r2scan_rvv10_gap_without_spin_orbit_coupling_eV": 4.91, "spin_orbit_coupling_included": true, "bare_ionisation_energy_eV": 8.27, "bare_electron_affinity_eV": 2.32}, "film": {"formula": "Ga2AsP", "space_group": "P-4m2", "lattice_lengths_A": [3.912, 3.912, 5.561], "face": "(001)", "cells_in_the_ending": 2, "outer_planes_before_relaxing": "Ga, P₂ at 1.3 Å, Ga₂ at 2.7 Å", "on_the_relaxed_bare_face": "each element's outermost atom lies at a depth of 0.0 Å for Ga, 0.2 Å for P and 3.1 Å for As", "note": "The lattice lengths are the unstrained crystal's, and the bare levels the strained film's.", "hse06_gap_eV": 1.76, "r2scan_rvv10_gap_without_spin_orbit_coupling_eV": 1.45, "spin_orbit_coupling_included": true, "bare_ionisation_energy_eV": 4.96, "bare_electron_affinity_eV": 3.2}, "fit": "2 cells of Ga₂AsP(001) on 1 of SrWO₄(001), with [110] along [100], in 29.2 Å² and 74 atoms; the film is strained by −2.3% and −2.3% in the plane and +2.2% along its normal", "values": {"valence_offset_eV": 4.49, "conduction_offset_eV": 0.3, "work_of_separation_J_per_m2": 0.88, "shortest_distance_across_A": 2.07, "interface_dipole_eV": 1.18, "alignment": "staggered (type II), with the lower conduction edge in SrWO₄ and the higher valence edge in Ga₂AsP"}, "standard_errors": {}, "definitions": {"valence_offset_eV": "The film's valence edge less the substrate's.", "conduction_offset_eV": "The film's conduction edge less the substrate's.", "work_of_separation_J_per_m2": "The energy to part the interface into two relaxed slabs, with the film still strained.", "shortest_distance_across_A": "The shortest distance between an atom of the substrate and one of the film.", "interface_dipole_eV": "How far joining raises the film's levels against the substrate's, from where a common vacuum level puts them."}, "search": ["the learned potential PET-MAD, with D3's dispersion, relaxed 32 placings of 2 pairs of endings, and has a work of separation of 0.91 J/m² for this one", "SrWO₄ ends, before relaxing and in one cell of its face, in O₂, SrW at 1.0 Å, O₂ at 2.0 Å, O₂ at 3.0 Å", "Ga₂AsP(001) is made neutral by a partly filled outer plane, and ends, before relaxing and in 2 cells of its face, in Ga, P₂ at 1.3 Å, Ga₂ at 2.7 Å", "Ga₂AsP's indices are on its ordered cell's axes, and its (001) is the (100) face of its parent zincblende"], "other_endings": ["in the same DFT with Ga₂AsP ending in Ga, As₂ at 1.4 Å, Ga₂ at 2.9 Å, which ranks 0.08 J/m² behind: valence offset +4.55 eV, conduction offset +0.36 eV, dipole +1.11 eV and work of separation 0.79 J/m², with a bare ionisation energy of 4.83 eV for Ga₂AsP and Ga–O nearest across (its joined cell's furthest atom, of Ga, moved 0.87 Å; less sure, for a rearranged bare slab)"], "bonding": "shortest distance across 2.07 Å (Ga–O, the film's atom first); contacts within 1.17 times their covalent radii and 0.7 Å of both atoms' shortest: Ga–O 6.8 per nm² at 2.07 Å, P–Sr 6.8 per nm² at 3.39 Å", "structure": {"cell_A": [[5.406, 0.0, 0.0], [0.0, 5.406, 0.0], [0.0, 0.0, 56.0]], "symbols": "O O Sr W O O O O Sr W O O O O Sr W O O O O Sr W O O O O Sr W O O O O Sr W O O O O Sr W O O Ga As As Ga Ga P P Ga Ga As As Ga Ga P P Ga Ga As As Ga Ga P P Ga Ga As As Ga Ga P P Ga", "substrate_atoms": 42, "positions_from_the_learned_potential_A": [[0.85, 4.23, 7.11], [4.55, 1.18, 7.12], [2.7, 2.7, 8.07], [5.4, 0.0, 8.12], [4.11, 4.53, 9.03], [1.29, 0.87, 9.03], [1.27, 3.52, 10.02], [4.13, 1.89, 10.02], [2.7, 0.0, 11.0], [5.4, 2.7, 10.98], [4.63, 3.96, 11.98], [0.78, 1.45, 11.98], [3.48, 1.43, 12.98], [1.93, 3.98, 12.98], [0.0, 0.0, 13.97], [2.7, 2.7, 13.97], [1.43, 1.93, 14.96], [3.98, 3.48, 14.96], [3.98, 0.78, 15.94], [1.43, 4.63, 15.94], [0.0, 2.7, 16.93], [2.7, 0.0, 16.93], [1.93, 1.27, 17.92], [3.48, 4.13, 17.92], [0.78, 4.13, 18.9], [4.63, 1.27, 18.9], [2.7, 2.7, 19.89], [0.0, 0.0, 19.89], [4.13, 4.63, 20.88], [1.27, 0.78, 20.88], [1.3, 3.47, 21.91], [4.1, 1.94, 21.91], [2.7, 0.0, 22.85], [5.4, 2.7, 22.85], [4.67, 3.99, 23.85], [0.73, 1.42, 23.85], [3.4, 1.41, 24.97], [2.01, 4.0, 24.98], [5.4, 5.41, 25.83], [2.71, 2.7, 25.96], [1.26, 1.93, 26.76], [4.15, 3.47, 26.76], [2.71, 5.4, 48.89], [4.31, 3.79, 48.75], [1.11, 1.59, 48.75], [2.71, 2.69, 47.2], [0.01, 5.4, 47.2], [4.05, 1.34, 45.8], [1.36, 4.05, 45.8], [0.0, 2.7, 44.44], [2.71, 5.4, 44.44], [4.06, 4.05, 42.97], [1.35, 1.34, 42.97], [2.71, 2.7, 41.5], [0.0, 5.4, 41.5], [4.06, 1.34, 40.12], [1.35, 4.05, 40.12], [0.0, 2.7, 38.75], [2.71, 5.4, 38.75], [4.06, 4.05, 37.28], [1.35, 1.34, 37.28], [2.71, 2.7, 35.81], [0.0, 5.4, 35.81], [4.06, 1.34, 34.44], [1.35, 4.05, 34.44], [0.0, 2.7, 33.07], [2.7, 5.4, 33.04], [4.06, 4.02, 31.61], [1.36, 1.38, 31.61], [2.71, 2.7, 30.08], [0.0, 5.4, 30.18], [3.92, 1.12, 28.75], [1.5, 4.28, 28.75], [0.01, 2.7, 28.17]], "relaxed_positions_A": [[0.85, 4.23, 7.11], [4.55, 1.18, 7.12], [2.7, 2.7, 8.07], [5.4, 0.0, 8.12], [4.11, 4.53, 9.03], [1.29, 0.87, 9.03], [1.27, 3.52, 10.02], [4.13, 1.89, 10.02], [2.7, 0.0, 11.0], [5.4, 2.7, 10.98], [4.63, 3.96, 11.98], [0.78, 1.45, 11.98], [3.48, 1.43, 12.98], [1.93, 3.98, 12.98], [0.0, 0.0, 13.97], [2.7, 2.7, 13.97], [1.43, 1.93, 14.96], [3.98, 3.48, 14.96], [3.98, 0.78, 15.94], [1.43, 4.63, 15.94], [0.0, 2.7, 16.93], [2.7, 0.0, 16.93], [1.93, 1.27, 17.92], [3.48, 4.13, 17.92], [0.78, 4.13, 18.9], [4.63, 1.27, 18.9], [2.7, 2.7, 19.89], [0.0, 0.0, 19.89], [4.13, 4.63, 20.88], [1.27, 0.78, 20.88], [1.29, 3.47, 21.87], [4.11, 1.93, 21.87], [2.7, -0.0, 22.87], [5.41, 2.7, 22.83], [4.67, 3.99, 23.82], [0.74, 1.42, 23.82], [3.42, 1.43, 24.91], [1.98, 3.98, 24.91], [5.41, 5.41, 25.86], [2.7, 2.7, 25.92], [1.29, 1.91, 26.73], [4.12, 3.49, 26.73], [2.71, 5.4, 48.84], [4.31, 3.8, 48.7], [1.11, 1.6, 48.7], [2.71, 2.7, 47.15], [0.01, 5.4, 47.15], [4.05, 1.34, 45.75], [1.36, 4.06, 45.75], [0.0, 2.7, 44.39], [2.71, 5.4, 44.39], [4.06, 4.05, 42.92], [1.35, 1.35, 42.92], [2.71, 2.7, 41.45], [0.0, 5.4, 41.45], [4.06, 1.35, 40.08], [1.35, 4.05, 40.08], [0.0, 2.7, 38.7], [2.71, 5.4, 38.7], [4.06, 4.05, 37.23], [1.35, 1.35, 37.23], [2.71, 2.7, 35.76], [0.0, 5.4, 35.76], [4.06, 1.35, 34.39], [1.35, 4.05, 34.39], [0.0, 2.7, 33.04], [2.71, 5.4, 33.01], [4.06, 4.02, 31.57], [1.35, 1.38, 31.57], [2.71, 2.7, 30.05], [0.0, 5.4, 30.14], [3.91, 1.12, 28.68], [1.5, 4.28, 28.68], [0.0, 2.7, 28.15]], "largest_force_eV_per_A": 0.057}, "notes_on_the_results": {"known_limit": "Our DFT code often warns that a k-mesh, which is shifted off Γ, lacks the crystal's symmetry. For 107 bulk crystals with that warning, the HSE06 gaps were within 0.1 eV of VASP's. Its effect on the slabs is untested. ", "warnings": ["Ga₂AsP's bare levels, and so the dipole, are those of its partly filled plane, and may be far from a real surface's. So may the line-up, where the crystals hardly bond."]}, "run_times": ["structure search with the learned potential PET-MAD and D3 (74 atoms): 281 s on 16 vCPUs (AMD EPYC).", "r²SCAN+rVV10 potentials and edges of a bulk crystal in our DFT code, 2 runs (4 to 12 atoms): 6 to 7 s each on 16 vCPUs (AMD EPYC, Intel Xeon).", "HSE06 band edges of a bulk crystal in our DFT code, 2 runs (4 to 12 atoms): 6 to 15 s each on 16 vCPUs (AMD EPYC, Intel Xeon).", "r²SCAN+rVV10 relaxation of a slab in our DFT code, 5 runs (32 to 74 atoms): 29 to 298 s each on 16 vCPUs (AMD EPYC).", "r²SCAN+rVV10 single point of a slab in our DFT code, 5 runs (32 to 74 atoms): 15 to 69 s each on 16 vCPUs (AMD EPYC)."]}